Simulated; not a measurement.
{"film": "amorphous In₂O₃", "defect": "one H in an oxygen vacancy", "series": "Single H atoms in oxygen vacancies in amorphous In₂O₃, from site to site", "method": "Plane-wave PAW DFT in our DFT code, at the one k-point (¼, ¼, ¼) and at the film's own fixed lattice. r²SCAN found the structures, with the middle of a smooth cutoff at 330 eV in the searches and then at 540 eV. HSE06, DD-PBE0 and HISS are single points at those structures, at 510 eV. DD-PBE0 has 1/ε∞ = 0.243 of exact exchange, by the film's calculated ε∞, and HISS is a double range-separated hybrid. An even number of electrons was relaxed without spin, and then tested for a lower magnetic state in r²SCAN, but in the hybrids only at saddles with a narrow gap. \"HSE06, relaxed\" is no single point, but has each structure converged again in HSE06. At each charge DFT relaxed starting structures about the site, and for a full shell that stayed there a learned potential proposed more. The lowest form at the site was taken, which needn't be the lowest in the cell. Where hops were searched, it then settled, step by step, into any lower minimum that it reaches with its electrons kept, either over less than 0.2 eV or, if that minimum is no hop away, by a way no higher than its lowest hop. Values are for the settled form unless they say otherwise. Only forms with the H on metal were searched, and a hydroxyl beside trapped electrons may lie lower. Further electrons count as the defect's if a metal within 4.2 Å of the H has a good share of them, so their trap may be a new bond beside it. Some starts at −1 moved metals or an O by 1 to 3 Å to make room for one, and how fast such a form arises is unknown. The learned potential followed up only the first round of those starts, and only where that gave a new or lower form. A hop moves an O or H by over 1.5 Å to another site, or changes what an H is bonded to. It keeps any trapped electrons at every minimum and saddle on its way, and in r²SCAN has a barrier back of at least 0.15 eV. Its barrier is r²SCAN's highest saddle over the start, with no zero-point energy or correction for images. Where it has several, those within 0.1 eV of that one were tested too, and some lower ones, as where its prefactor is large. Its rate adds the waiting time over any of them that lengthens the wait by a quarter or more in some method. An untested one may still be the slowest. A rate is along that one way, and counts no time in any minimum but the start. A hop's end may fall further. A single hop may be undone, so these aren't the activation energies of diffusion. Climbing-image nudged elastic bands (NEBs) ran towards the likeliest neighbouring minima. A saddle was sought at each hump, and any that converged was relaxed down both sides, until saddles, or NEBs with no hump, joined the two ends, or a few rounds had run. The lowest hops found are given, with each sort of end in turn. Rates are from harmonic transition-state theory with quantum modes and no thermal expansion, times Skodje and Truhlar's tunnelling factor for a parabolic barrier. A prefactor is one saddle's rate divided by exp(−barrier/kT), so it includes the zero-point energy, which the barrier leaves out. Every method's rate has r²SCAN's prefactor, in which any other mode within 15 cm⁻¹ of zero counts as 15. The modes are the whole cell's, at the lower cutoff. Structures and charges are r²SCAN's. In, Ga and Zn count as bonded to O within 2.65, 2.35 and 2.5 Å, and to H within 2.45, 2.2 and 2.25. A bond to O is broken or made if it passes that by 0.15 Å on both sides. Coordinates are in Å from the O, the vacant site, the H or the middle of two H.", "film's_making": "The film is modelled by 7 cubic, periodic and stoichiometric cells of 180 atoms, with no surface and no hydrogen of their own. A learned potential cooled each from a melt, at 30 K/ps from 1,900 to 700 K, at no pressure. Most compositions were cooled more slowly, but those like this one then tend to crystallise. 5 more of this film's cells were dropped for beginning to crystallise. r²SCAN relaxed the cells to zero pressure, though a cube keeps a shear stress of about 1 GPa, and aged them: it put a vacancy (neutral, and +2) or a proton at each O, or a hydride beside each metal atom, relaxed, undid that and relaxed again, and kept any form that was over 0.04 eV lower with no O–O or metal–metal bond. A wider search can still find lower ones. A sputtered or ALD film isn't made so, and its structure may differ.", "known_errors": "At 34 sites r²SCAN's search was repeated with twice the effort and another seed. Of their 50 lowest barriers, 37 stayed within 0.05 eV. The rest moved by a median of 24%, and three several-fold, mostly as the defect began in another form. At the full cutoff and with opposite finite differences, 12 hops' r²SCAN prefactors moved by 0.08 of a decade (root mean square; 20%), but the harmonic approximation itself wasn't tested. Converged again in cells eight times as large, in r²SCAN at the lower cutoff, 61 barriers moved by 0.10 eV (root mean square; 12% of their mean), and most where the defect rearranges the film widely. Nine more had saddles whose filled level lay over r²SCAN's conduction edge or within 0.3 eV of it, and at least four of those ionised. Even with their electrons kept at the defect, the nine fell by 25% on average (17% in HSE06 at those structures), and two by over 75%. At the same structures, 31 r²SCAN barriers differed in VASP by 0.05 eV (root mean square; 6%). Against the RPA at the same structures, 36 barriers of defects with H were on average 12% lower in r²SCAN, and 7 to 8% in HSE06 and DD-PBE0, while HISS's scattered by 12%. For 24 of bare vacancies, the root mean square difference was 5% in HSE06 and DD-PBE0, 10% in r²SCAN and 14% in HISS.", "lab_check": "We found no measured barrier or rate that is known to be this defect's, so these values are unchecked. Models of films' anneals and transistors' drift that were built on like calculations have missed their tests against measurements.", "cell": {"atoms": "In72 O108", "side_Å": 13.46, "film's_density_g/cm³": 6.77}, "site": "cell 3, site 100 (In3), an O that was chosen at random, apart from its cell's others", "charges": [{"charge": "+1", "start": {"vacant_O_site_in_the_perfect_film": {"its_metals_(and_how_many_O_each_has)": "In at 2.09 Å (5 O), In at 2.10 Å (4 O), In at 2.17 Å (6 O)", "Bader_charge_e": -1.25, "electron's_potential_energy_over_the_mean_at_O_eV": 0.2}, "hydrogen_is": "H on metal", "hydrogen": [{"nearest_O_Å": 2.863, "its_metals": "In at 1.88 Å (4 O), In at 2.35 Å (4 O), In at 2.42 Å (5 O)", "Bader_charge_e": -0.46}]}, "search": "36 relaxations at neighbouring places, 16 NEBs and 23 saddles", "ionising": "It can give electrons to the conduction band, as it becomes a hydroxyl. In r²SCAN the lowest such way found has its top 1.08 eV over the start. That is only an upper bound, and has no rate, since the band lies well over its true edge at this k-point. That way is lower than any hop that was found at this charge, so in r²SCAN it would probably ionise first.", "hops": [{"hop": "from H on metal to a hydroxyl", "saddles_on_the_way": 1, "H_moves_Å": [2.48], "film's_change": {"furthest_move": "O by 0.63 Å", "move_over_0.5_Å": "3 O", "bonds_broken": "3 In–O"}, "saddle": {"its_unstable_mode_moves_most": "H", "hydrogen": [{"nearest_O_Å": 1.574, "its_metals": "In at 1.98 Å (3 O)", "Bader_charge_e": -0.06}], "atoms_within_3.5_Å_of_the_moving_H_xyz": "H 0.00 0.00 0.00; O -0.84 -0.47 -1.24; In 1.69 0.88 0.56; O 2.09 -1.68 -0.62; In -0.96 1.59 -2.06; O -2.24 1.69 -0.23; In -1.09 2.15 1.52; In 0.37 -2.30 -1.83; O 0.72 2.81 0.58; O 1.06 1.83 -2.40; In -2.98 -0.29 -1.12; O 0.04 -3.39 -0.07; O 3.32 0.85 -0.69", "imaginary_wavenumber_cm⁻¹": 1164}, "end": {"hydrogen_is": "a hydroxyl", "hydrogen": [{"nearest_O_Å": 0.972, "next_O_Å": 2.55, "between_those_O_Å": 2.73, "nearest_O's_metals": "In at 2.23 Å (5 O), In at 2.33 Å (6 O), In at 2.35 Å (6 O)", "Bader_charge_e": 0.54}], "trapped_electrons": {"of_the_highest_filled_level": "In with 3 O has 15% (and gains 0.50 e), In with 4 O has 14% (and gains 0.44 e)", "closest_of_those_metals": "In–In at 3.52 Å, against 3.71 in the perfect film"}}, "end_over_the_start_eV": {"r²SCAN": -0.13, "HSE06": -0.13, "DD-PBE0": -0.11, "HISS": 0.12, "HSE06, relaxed": -0.12}, "barrier_eV": {"r²SCAN": 1.32, "HSE06": 1.42, "DD-PBE0": 1.42, "HISS": 1.7, "HSE06, relaxed": 1.43}, "barrier's_range_across_methods": {"eV": 0.38, "percent_of_their_mean": 26}, "zero-point_change_eV": -0.06, "rates": {"100 °C": {"prefactor_THz": 250.0, "log10_of_the_rate_per_second": {"r²SCAN": -3.4, "HSE06": -4.8, "DD-PBE0": -4.8, "HISS": -8.5, "HSE06, relaxed": -5.0}, "range_in_decades": 5.1, "H's_rate_over_D's": 2.8}, "250 °C": {"prefactor_THz": 110.0, "log10_of_the_rate_per_second": {"r²SCAN": 1.3, "HSE06": 0.3, "DD-PBE0": 0.3, "HISS": -2.3, "HSE06, relaxed": 0.2}, "range_in_decades": 3.6, "H's_rate_over_D's": 1.9}, "400 °C": {"prefactor_THz": 76.0, "log10_of_the_rate_per_second": {"r²SCAN": 4.0, "HSE06": 3.2, "DD-PBE0": 3.2, "HISS": 1.2, "HSE06, relaxed": 3.1}, "range_in_decades": 2.8, "H's_rate_over_D's": 1.6}}}, {"hop": "from H on metal to a hydroxyl", "saddles_on_the_way": 1, "H_moves_Å": [2.36], "film's_change": {"furthest_move": "O by 0.75 Å", "move_over_0.5_Å": "2 O", "bonds_broken": "1 In–O"}, "saddle": {"its_unstable_mode_moves_most": "H", "hydrogen": [{"nearest_O_Å": 1.526, "its_metals": "In at 1.79 Å (3 O)", "Bader_charge_e": -0.04}], "atoms_within_3.5_Å_of_the_moving_H_xyz": "H 0.00 0.00 0.00; O 1.15 -0.99 0.17; In -1.40 0.09 1.11; In 2.51 0.49 0.78; O 1.63 2.23 0.17; In 0.90 -1.98 -1.71; O 0.83 -0.09 -2.65; In 0.90 1.96 -1.78; O -0.81 -1.64 2.25; In 0.78 -2.70 1.49; O -3.27 -0.65 0.45; O -1.13 -2.06 -2.43", "imaginary_wavenumber_cm⁻¹": 1097}, "end": {"hydrogen_is": "a hydroxyl", "hydrogen": [{"nearest_O_Å": 0.983, "next_O_Å": 2.49, "between_those_O_Å": 2.86, "nearest_O's_metals": "In at 2.20 Å (6 O), In at 2.24 Å (6 O), In at 2.27 Å (5 O)", "Bader_charge_e": 0.49}], "trapped_electrons": {"of_the_highest_filled_level": "In with 3 O has 28% (and gains 0.91 e)"}}, "end_over_the_start_eV": {"r²SCAN": 0.54, "HSE06": 0.45, "DD-PBE0": 0.47, "HISS": 0.58, "HSE06, relaxed": 0.46}, "barrier_eV": {"r²SCAN": 1.41, "HSE06": 1.4, "DD-PBE0": 1.41, "HISS": 1.51, "HSE06, relaxed": 1.4}, "barrier's_range_across_methods": {"eV": 0.11, "percent_of_their_mean": 8}, "zero-point_change_eV": 0.0, "rates": {"100 °C": {"prefactor_THz": 23.0, "log10_of_the_rate_per_second": {"r²SCAN": -5.7, "HSE06": -5.5, "DD-PBE0": -5.7, "HISS": -7.0, "HSE06, relaxed": -5.6}, "range_in_decades": 1.5, "H's_rate_over_D's": 2.2}, "250 °C": {"prefactor_THz": 15.0, "log10_of_the_rate_per_second": {"r²SCAN": -0.4, "HSE06": -0.3, "DD-PBE0": -0.4, "HISS": -1.4, "HSE06, relaxed": -0.3}, "range_in_decades": 1.1, "H's_rate_over_D's": 1.7}, "400 °C": {"prefactor_THz": 13.0, "log10_of_the_rate_per_second": {"r²SCAN": 2.5, "HSE06": 2.7, "DD-PBE0": 2.6, "HISS": 1.8, "HSE06, relaxed": 2.6}, "range_in_decades": 0.8, "H's_rate_over_D's": 1.5}}}, {"hop": "from H on metal to a hydroxyl", "saddles_on_the_way": 1, "H_moves_Å": [2.35], "film's_change": {"furthest_move": "O by 0.63 Å", "move_over_0.5_Å": "3 O and 1 In", "bonds_broken": "3 In–O", "bonds_made": "1 In–O"}, "saddle": {"its_unstable_mode_moves_most": "H", "hydrogen": [{"nearest_O_Å": 1.477, "its_metals": "In at 2.02 Å (4 O)", "Bader_charge_e": 0.0}], "atoms_within_3.5_Å_of_the_moving_H_xyz": "H 0.00 0.00 0.00; O -0.09 -1.17 -0.89; In 0.00 0.18 2.01; O 2.10 0.12 -1.39; In -1.94 -1.76 -0.14; In 2.03 -1.70 -0.37; O 2.08 -0.73 1.57; O -2.10 -0.42 1.70; In 1.98 2.17 -0.55; In 0.14 -0.84 -2.98; O -1.21 0.87 -3.05; O -3.38 -0.26 -0.73", "imaginary_wavenumber_cm⁻¹": 1322}, "end": {"hydrogen_is": "a hydroxyl", "hydrogen": [{"nearest_O_Å": 0.974, "next_O_Å": 2.42, "between_those_O_Å": 2.6, "nearest_O's_metals": "In at 2.19 Å (6 O), In at 2.26 Å (6 O), In at 2.37 Å (6 O)", "Bader_charge_e": 0.55}], "trapped_electrons": {"of_the_highest_filled_level": "In with 4 O has 16% (and gains 0.54 e), In with 3 O has 16% (and gains 0.48 e)", "closest_of_those_metals": "In–In at 3.34 Å, against 3.71 in the perfect film"}}, "end_over_the_start_eV": {"r²SCAN": 0.29, "HSE06": 0.26, "DD-PBE0": 0.27, "HISS": 0.46, "HSE06, relaxed": 0.29}, "barrier_eV": {"r²SCAN": 1.53, "HSE06": 1.56, "DD-PBE0": 1.57, "HISS": 1.79, "HSE06, relaxed": 1.56}, "barrier's_range_across_methods": {"eV": 0.26, "percent_of_their_mean": 16}, "zero-point_change_eV": -0.04, "rates": {"100 °C": {"prefactor_THz": 260.0, "log10_of_the_rate_per_second": {"r²SCAN": -6.3, "HSE06": -6.6, "DD-PBE0": -6.8, "HISS": -9.8, "HSE06, relaxed": -6.7}, "range_in_decades": 3.5, "H's_rate_over_D's": 3.6}, "250 °C": {"prefactor_THz": 94.0, "log10_of_the_rate_per_second": {"r²SCAN": -0.8, "HSE06": -1.0, "DD-PBE0": -1.1, "HISS": -3.3, "HSE06, relaxed": -1.1}, "range_in_decades": 2.5, "H's_rate_over_D's": 2.0}, "400 °C": {"prefactor_THz": 68.0, "log10_of_the_rate_per_second": {"r²SCAN": 2.4, "HSE06": 2.2, "DD-PBE0": 2.1, "HISS": 0.4, "HSE06, relaxed": 2.1}, "range_in_decades": 2.0, "H's_rate_over_D's": 1.7}}}]}], "note_on_the_runs": "A run of rough relaxations has up to four, with the time of all and the steps of the longest.", "run_times": ["rough r²SCAN relaxations of a search, in our DFT code, 9 runs (180 atoms): 467 to 927 s each on 8 vCPUs (AMD EPYC).", "rough r²SCAN bands, with their saddles and descents, in our DFT code, 16 runs (180 atoms): 552 to 2,703 s each on 8 vCPUs (AMD EPYC, Intel Xeon).", "r²SCAN saddle search and single point, in our DFT code, 4 runs (180 atoms): 421 to 480 s each on 8 vCPUs (AMD EPYC).", "single points in HSE06, DD-PBE0, HISS, with the search for lower states, in our DFT code, 6 runs (180 atoms): 44 to 128 s each on one H200.", "HSE06 saddle search and single point, in our DFT code, 3 runs (180 atoms): 29 to 35 s each on one H200.", "r²SCAN relaxation and single point, in our DFT code, 3 runs (180 atoms): 312 to 376 s each on 8 vCPUs (AMD EPYC).", "HSE06 relaxation and single point, in our DFT code, 3 runs (180 atoms): 20 to 21 s each on one H200.", "the whole cell's rough r²SCAN force constants, by finite differences, in our DFT code, 4 runs (180 atoms): 209 to 256 s each on one H200."]}